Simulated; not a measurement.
{"subject": "Diffusion of W along the coincidence interface of Ru(0001) with N-terminated TiN(111)", "series": ["Solutes and the host's own atoms diffusing along the coincidence interface of Ru(0001) with N-terminated TiN(111), in which the moving element changes", "Diffusion of W along interfaces of Ru (hcp), in which the liner or cap changes"], "method": "Plane-wave PAW r²SCAN, at a cutoff of 510 eV, with no spin–orbit coupling, zero-point energy, tunnelling or entropy. The periodic cell has 187 sites and one defect, 10.8 Å from its images. Its size is fixed, as are the atoms at its second interface, 12.3 Å away through the Ru and 8.9 Å on the other side. The perfect crystal's cell has 96 sites, and meshes that are about as dense. A learned potential proposed the defect's forms and the hops between them, some of several atoms at once, from 4.5 Å into the Ru, where heights are negative, to 1.0 Å beyond the interface. The guest wasn't tried on the sites of the TiN or inside that, where it may lie lower. An optimiser of ours then relaxed on r²SCAN's forces the forms that might be lowest, and the forms and saddles of the lowest routes, aiming at 0.03 eV/Å, on 4 k-points and with a Gaussian smearing of 0.25 eV. Those runs had no spin. It passed by those of the host's hops that the potential, corrected by the case's DFT results, put about 0.3 eV or more under their route's top. Hops in which atoms pass from site to site in a ring round the cell were left out. Each relaxed hop was traced from end to end, in steps that move no atom by more than about 1 Å, so a short one may have no points but its ends and its top. No frequencies were calculated. Each energy is a single point on 27 k-points, with a search for lower electronic states, extrapolated from a smearing of 0.15 eV. There the program solves a few k-points and interpolates to the rest, and the search's trials take a coarser mesh. The other methods are such single points on r²SCAN's deciding structures, on 27 k-points, scaled to their own volume of Ru: PBEsol (480 eV, lengths × 0.9954) and RPBE (480 eV, lengths × 1.0116). Lengths, charges and moments are r²SCAN's. A route is a chain of hops that carries W on without end, at least partly along the named direction, and its migration barrier is its highest point over that defect's lowest form. A guest and its vacancy or extra atom travel together, within about half the cell's width, so routes on which they part are left out. Each activation energy counts from the lowest state in its own cell, so where the interface binds the mover it can have a higher one than the crystal and still carry more. An activation energy adds the cost of forming that defect from the lowest state of W in the same cell, with the host's atoms taken from or given to the perfect crystal.", "known_errors": "In random cases without a gap, a second search, twice as hard and on another potential, changed the easiest direction's value by 0.03 eV on average (2% of the mean value), and by over 0.1 eV in 4 of 32, and the other direction's by 0.02 eV on average (1% of the mean value), and by over 0.1 eV in 3 of 32. In tests, mostly of metals' grain boundaries, a new search in a cell of about twice the area changed the easiest direction's value by 0.15 eV on average (8% of the mean value), and by over 0.1 eV in 7 of 12, and the other direction's by 0.13 eV on average (6% of the mean value), and by over 0.1 eV in 3 of 11. One ordered boundary or interface at 0 K isn't a real one, which is more disordered and has many routes.", "lab_check": "This sort missed its lab check, of activation energies along wires' interfaces. Differences between liners or caps were off by 0.39 eV, or 128% of their measured size. Real liners and caps are often amorphous, and ours are crystals.", "clean_interface": {"method": "r²SCAN", "surface_cells_of_wire_and_partner": [16, 13], "angle_between_their_shortest_lattice_vectors_deg": 13.9, "wire_strain_percent": 0, "partner_principal_strains_percent": [0.3, 0.3], "wire_thickness_A": 12.3, "partner_thickness_A": 8.9, "wire_atoms_in_a_full_layer": 16, "wire_atoms_added_at_the_interface": 0, "wires_outer_layers": [{"atoms": 16, "spacing_from_the_partners_first_layer_A": 1.81}], "pairs_across_the_interface": {"Ru-N": {"shortest_A": 2.0, "within_2.6_A": {"pairs_per_nm2": 23.7, "mean_A": 2.21}}, "Ru-Ti": {"shortest_A": 2.84, "within_3.67_A": {"pairs_per_nm2": 36.5, "mean_A": 3.27}}}, "work_of_separation_J_m2": 2.63, "work_of_parting_one_layer_within_the_wire_J_m2": 5.77, "found_by": "learned potentials' searches over translations and the number of the wire's atoms, with the lowest forms relaxed in r²SCAN. The orientation and termination were chosen, and the interface was kept sharp."}, "in_the_perfect_crystal": [{"defect": "W on a site", "searched": {"PET-MAD": {"starts": 5, "forms": 1}, "r²SCAN": {"forms": 1}}, "forms": [{"form": "A", "W": {"neighbours_A": {"Ru": [2.65, 2.65, 2.65, 2.65, 2.65, 2.65, 2.72, 2.72, 2.72, 2.72, 2.72, 2.72]}, "next_atom_beyond_those_A": 3.78, "Voronoi_volume_A3": 13.7, "from_the_nearest_Ru_site_A": 0.0, "Bader_charge_e": 0.91}, "over_the_lowest_form_eV": {"r²SCAN": 0.0}}], "lowest_form_over_the_lowest_state_of_W_here_eV": {"r²SCAN": 0.0, "PBEsol": 0.0, "RPBE": 0.0}}, {"defect": "W in place of Ru, with one Ru vacancy", "searched": {"PET-MAD": {"starts": 40, "forms": 15, "paths": 51}, "r²SCAN": {"forms": 11, "paths": 4, "further_tops_looked_at": 9}}, "forms": [{"form": "A", "W": {"neighbours_A": {"Ru": [2.65, 2.65, 2.65, 2.65, 2.65, 2.65, 2.72, 2.72, 2.72, 2.72, 2.73, 2.74]}, "next_atom_beyond_those_A": 3.77, "Voronoi_volume_A3": 13.7, "from_the_nearest_Ru_site_A": 0.0, "Bader_charge_e": 0.93}, "emptiest_Ru_site_before_it_was_emptied": {"neighbours_A": {"Ru": [2.64, 2.64, 2.64, 2.64, 2.64, 2.64, 2.7, 2.7, 2.7, 2.7, 2.7, 2.7]}, "next_atom_beyond_those_A": 3.78, "Voronoi_volume_A3": 13.5}, "nearest_atom_to_that_site_now_A": 2.61, "W_to_that_A": 5.41, "over_the_lowest_form_eV": {"r²SCAN": 0.0}}, {"form": "B", "W": {"neighbours_A": {"Ru": [2.63, 2.63, 2.64, 2.64, 2.68, 2.68, 2.68, 2.72, 2.72, 2.77, 2.77]}, "next_atom_beyond_those_A": 3.72, "Voronoi_volume_A3": 14.9, "from_the_nearest_Ru_site_A": 0.08, "Bader_charge_e": 0.89}, "emptiest_Ru_site_before_it_was_emptied": {"neighbours_A": {"Ru": [2.64, 2.64, 2.64, 2.64, 2.64, 2.64, 2.7, 2.7, 2.7, 2.7, 2.7, 2.7]}, "next_atom_beyond_those_A": 3.78, "Voronoi_volume_A3": 13.5}, "nearest_atom_to_that_site_now_A": 2.57, "W_to_that_A": 2.57, "over_the_lowest_form_eV": {"r²SCAN": 0.04}}, {"form": "C", "W": {"neighbours_A": {"Ru": [2.65, 2.65, 2.65, 2.65, 2.65, 2.66, 2.71, 2.72, 2.72, 2.72, 2.72, 2.76]}, "next_atom_beyond_those_A": 3.77, "Voronoi_volume_A3": 13.7, "from_the_nearest_Ru_site_A": 0.0, "Bader_charge_e": 0.91}, "emptiest_Ru_site_before_it_was_emptied": {"neighbours_A": {"Ru": [2.64, 2.64, 2.64, 2.64, 2.64, 2.64, 2.7, 2.7, 2.7, 2.7, 2.7, 2.7]}, "next_atom_beyond_those_A": 3.78, "Voronoi_volume_A3": 13.5}, "nearest_atom_to_that_site_now_A": 2.6, "W_to_that_A": 4.65, "over_the_lowest_form_eV": {"r²SCAN": 0.07}}, {"form": "D", "W": {"neighbours_A": {"Ru": [2.65, 2.65, 2.65, 2.65, 2.66, 2.66, 2.72, 2.72, 2.72, 2.72, 2.73, 2.73]}, "next_atom_beyond_those_A": 3.78, "Voronoi_volume_A3": 13.7, "from_the_nearest_Ru_site_A": 0.0, "Bader_charge_e": 0.91}, "emptiest_Ru_site_before_it_was_emptied": {"neighbours_A": {"Ru": [2.64, 2.64, 2.64, 2.64, 2.64, 2.64, 2.7, 2.7, 2.7, 2.7, 2.7, 2.7]}, "next_atom_beyond_those_A": 3.78, "Voronoi_volume_A3": 13.5}, "nearest_atom_to_that_site_now_A": 2.61, "W_to_that_A": 6.02, "over_the_lowest_form_eV": {"r²SCAN": 0.08}}], "lowest_form_over_the_lowest_state_of_W_here_eV": {"r²SCAN": 2.81, "PBEsol": 3.04, "RPBE": 2.65}, "main_hops": [{"hop": 1, "between_forms": ["B", "B"], "atoms_that_move_A": [["W", 2.49]], "W_at_the_top": {"neighbours_A": {"Ru": [2.45, 2.45, 2.45, 2.46]}, "next_atom_beyond_those_A": 2.98, "Voronoi_volume_A3": 17.3, "Bader_charge_e": 0.87}, "top_over_its_two_ends_eV": {"r²SCAN": [1.81, 1.81]}, "top_over_the_lowest_form_eV": {"r²SCAN": 1.85}}, {"hop": 2, "between_forms": ["C", "B"], "atoms_that_move_A": [["Ru", 2.67]], "Ru_at_the_top": {"neighbours_A": {"Ru": [2.4, 2.44, 2.44, 2.54, 2.79, 2.8, 2.83, 2.84]}, "next_atom_beyond_those_A": 3.45, "Voronoi_volume_A3": 16.7, "Bader_charge_e": 0.08}, "top_over_its_two_ends_eV": {"r²SCAN": [2.29, 2.33]}, "top_over_the_lowest_form_eV": {"r²SCAN": 2.37}}, {"hop": 3, "between_forms": ["D", "A"], "atoms_that_move_A": [["Ru", 2.57]], "Ru_at_the_top": {"neighbours_A": {"Ru": [2.45, 2.45, 2.45, 2.45]}, "next_atom_beyond_those_A": 2.94, "Voronoi_volume_A3": 17.2, "Bader_charge_e": 0.08}, "top_over_its_two_ends_eV": {"r²SCAN": [2.3, 2.38]}, "top_over_the_lowest_form_eV": {"r²SCAN": 2.38}}, {"hop": 4, "between_forms": ["D", "C"], "atoms_that_move_A": [["Ru", 2.69]], "Ru_at_the_top": {"neighbours_A": {"Ru": [2.39, 2.44, 2.44, 2.55, 2.8, 2.81, 2.81, 2.82]}, "next_atom_beyond_those_A": 3.47, "Voronoi_volume_A3": 16.7, "Bader_charge_e": 0.09}, "top_over_its_two_ends_eV": {"r²SCAN": [2.38, 2.38]}, "top_over_the_lowest_form_eV": {"r²SCAN": 2.46}}], "lowest_route_in_any_direction": {"hops_in_a_repeat": 14, "repeat_A": 4.26, "highest_hop": 4, "migration_barrier_eV": {"r²SCAN": 2.46, "PBEsol": 2.52, "RPBE": 2.26}}}, {"defect": "W as an interstitial, or on a site beside an interstitial Ru atom", "not_calculated": "The learned potential put this defect's forms, and any routes that it found, over 1 eV above another's."}], "at_the_interface": [{"defect": "W on a site", "searched": {"PET-MAD": {"starts": 28, "forms": 12}, "r²SCAN": {"forms": 2}}, "forms": [{"form": "A", "W": {"height_A": -0.62, "neighbours_A": {"N": [2.19, 2.19, 2.19], "Ru": [2.67, 2.67, 2.67, 2.75, 2.75, 2.75, 2.82, 2.82, 2.83], "Ti": [2.72]}, "next_atom_beyond_those_A": 3.73, "Voronoi_volume_A3": 12.0, "from_the_nearest_Ru_site_A": 0.26, "Bader_charge_e": 1.38}, "over_the_lowest_form_eV": {"r²SCAN": 0.0}}], "lowest_form_over_the_lowest_state_of_W_here_eV": {"r²SCAN": 0.0, "PBEsol": 0.0, "RPBE": 0.0}}, {"defect": "W in place of Ru, with one Ru vacancy", "searched": {"PET-MAD": {"starts": 288, "forms": 282, "paths": 377}, "r²SCAN": {"forms": 12, "paths": 9, "further_tops_looked_at": 6}}, "forms": [{"form": "A", "W": {"height_A": -0.61, "neighbours_A": {"N": [2.16, 2.17, 2.22]}, "next_atom_beyond_those_A": 2.65, "Voronoi_volume_A3": 12.0, "from_the_nearest_Ru_site_A": 0.27, "Bader_charge_e": 1.39}, "emptiest_Ru_site_before_it_was_emptied": {"height_A": -0.82, "neighbours_A": {"N": [2.2, 2.25]}, "next_atom_beyond_those_A": 2.6, "Voronoi_volume_A3": 12.6}, "nearest_atom_to_that_site_now_A": 2.28, "W_to_that_A": 4.63, "over_the_lowest_form_eV": {"r²SCAN": 0.0}}, {"form": "B", "W": {"height_A": -0.62, "neighbours_A": {"N": [2.15, 2.18, 2.2]}, "next_atom_beyond_those_A": 2.63, "Voronoi_volume_A3": 12.6, "from_the_nearest_Ru_site_A": 0.26, "Bader_charge_e": 1.39}, "emptiest_Ru_site_before_it_was_emptied": {"height_A": -0.91, "neighbours_A": {"N": [2.09]}, "next_atom_beyond_those_A": 2.56, "Voronoi_volume_A3": 12.6}, "nearest_atom_to_that_site_now_A": 2.1, "W_to_that_A": 2.78, "over_the_lowest_form_eV": {"r²SCAN": 0.59}}, {"form": "C", "W": {"height_A": -0.72, "neighbours_A": {"N": [2.06, 2.1]}, "next_atom_beyond_those_A": 2.61, "Voronoi_volume_A3": 13.2, "from_the_nearest_Ru_site_A": 0.3, "Bader_charge_e": 1.33}, "emptiest_Ru_site_before_it_was_emptied": {"height_A": -0.88, "neighbours_A": {"N": [2.43, 2.43, 2.43], "Ru": [2.6, 2.6, 2.6, 2.66, 2.66, 2.66, 2.74, 2.74, 2.74], "Ti": [2.84]}, "next_atom_beyond_those_A": 3.78, "Voronoi_volume_A3": 12.4}, "nearest_atom_to_that_site_now_A": 2.38, "W_to_that_A": 2.54, "over_the_lowest_form_eV": {"r²SCAN": 0.62}}], "lowest_form_over_the_lowest_state_of_W_here_eV": {"r²SCAN": 0.78, "PBEsol": 1.07, "RPBE": 0.66}, "main_hops": [{"hop": 1, "between_forms": ["one that isn't listed", "one that isn't listed"], "atoms_that_move_A": [["W", 2.9]], "W_at_the_top": {"height_A": -1.02, "neighbours_A": {"N": [1.99], "Ru": [2.32, 2.43, 2.62]}, "next_atom_beyond_those_A": 2.73, "Voronoi_volume_A3": 15.7, "Bader_charge_e": 1.17}, "top_over_the_lowest_form_eV": {"r²SCAN": 2.68}}, {"hop": 2, "between_forms": ["C", "B"], "atoms_that_move_A": [["W", 2.56]], "W_at_the_top": {"height_A": -0.56, "neighbours_A": {"N": [1.99, 2.08]}, "next_atom_beyond_those_A": 2.44, "Voronoi_volume_A3": 14.2, "Bader_charge_e": 1.5}, "top_over_its_two_ends_eV": {"r²SCAN": [2.07, 2.11]}, "top_over_the_lowest_form_eV": {"r²SCAN": 2.7}}], "lowest_route_along_[2-1-10]": {"hops_in_a_repeat": 19, "repeat_A": {"[2-1-10]": 5.41, "[01-10]": 9.37}, "highest_hop": 2, "migration_barrier_eV": {"r²SCAN": 2.7, "PBEsol": 2.93, "RPBE": 2.58}}, "lowest_route_along_[01-10]": {"hops_in_a_repeat": 19, "repeat_A": {"[2-1-10]": 5.41, "[01-10]": 9.37}, "highest_hop": 2, "migration_barrier_eV": {"r²SCAN": 2.7, "PBEsol": 2.93, "RPBE": 2.58}}}, {"defect": "W as an interstitial, or on a site beside an interstitial Ru atom", "not_calculated": "The learned potential put this defect's forms, and any routes that it found, over 1 eV above another's."}], "result": {"in the perfect crystal": {"carried_in_r²SCAN_by": "W in place of Ru, with one Ru vacancy", "activation_energy_eV": {"r²SCAN": 5.27, "PBEsol": 5.56, "RPBE": 4.9}}, "along [2-1-10]": {"carried_in_r²SCAN_by": "W in place of Ru, with one Ru vacancy", "activation_energy_eV": {"r²SCAN": 3.48, "PBEsol": 4.01, "RPBE": 3.24}}, "along [01-10]": {"carried_in_r²SCAN_by": "W in place of Ru, with one Ru vacancy", "activation_energy_eV": {"r²SCAN": 3.48, "PBEsol": 4.01, "RPBE": 3.24}}, "segregation_energy_eV_negative_if_bound": {"r²SCAN": -0.87, "PBEsol": -1.07, "RPBE": -0.86}, "easiest_top_over_the_lowest_state_in_the_perfect_crystal_eV": {"r²SCAN": 2.61, "PBEsol": 2.93, "RPBE": 2.39}, "easiest_direction_less_the_perfect_crystal_eV": {"r²SCAN": -1.79, "PBEsol": -1.55, "RPBE": -1.66}, "agreement": "The methods agree on the sign. In r²SCAN, PBEsol and RPBE the activation energy is lower along the interface. They span 0.24 eV, or 13% of the largest.", "with_the_segregation_energy_counted": {"about": "That difference plus the segregation energy is the change in the activation energy of the flux of W, while it's dilute and in equilibrium with the perfect crystal. A strongly bound one soon fills its sites, and then gains less.", "easiest_direction_less_the_perfect_crystal_eV": {"r²SCAN": -2.66, "PBEsol": -2.63, "RPBE": -2.52}, "agreement": "The methods agree on the sign. In r²SCAN, PBEsol and RPBE that flux has a lower activation energy along the interface. They span 0.14 eV, or 5% of the largest."}, "log10_rates": {"about": "The common logarithm of (kT/h) exp(−E/kT), per second, with that activation energy as E. The prefactor is assumed, and entropies and correlation are left out, so it may be off by a few powers of ten.", "at_100_C": {"easiest direction": {"r²SCAN": -34.1, "PBEsol": -41.3, "RPBE": -30.9, "spread": 10.4}, "perfect crystal": {"r²SCAN": -58.3, "PBEsol": -62.2, "RPBE": -53.3, "spread": 8.9}}, "at_400_C": {"easiest direction": {"r²SCAN": -12.9, "PBEsol": -16.9, "RPBE": -11.1, "spread": 5.8}, "perfect crystal": {"r²SCAN": -26.3, "PBEsol": -28.5, "RPBE": -23.5, "spread": 5.0}}}}, "structures": {"of": "W in place of Ru, with one Ru vacancy, at the interface, relaxed in r²SCAN", "cell_A": [[10.8172, 0.0, 0.0], [-5.4086, 9.368, 0.0], [0.0, 0.0, 21.232]], "interface_at_z_A": 10.62, "symbols": "Ti Ti Ti Ti Ti Ti Ti Ti Ti Ti Ti Ti Ti N N N N N N N N N N N N N Ru Ru Ru Ru Ru Ru Ru Ru Ru Ru Ru Ru Ru Ru Ru Ru N N N N N N N N N N N N N Ti Ti Ti Ti Ti Ti Ti Ti Ti Ti Ti Ti Ti N N N N N N N N N N N N N Ti Ti Ti Ti Ti Ti Ti Ti Ti Ti Ti Ti Ti N N N N N N N N N N N N N Ru Ru Ru Ru Ru Ru Ru Ru Ru Ru Ru Ru Ru Ru Ru Ru Ru Ru Ru Ru Ru Ru Ru Ru Ru Ru Ru Ru Ru Ru Ru Ru Ru Ru Ru Ru Ru Ru Ru Ru Ru Ru Ru Ru Ru Ru Ru Ru Ru Ru Ru Ru Ru Ru Ru Ru Ru Ru Ru Ru Ru Ru Ru Ru Ru Ru Ru Ru Ru Ru Ru Ru Ru Ru Ru Ru Ru Ru W", "lowest_form_A": [[7.05, 2.64, 17.57], [9.14, 0.45, 17.53], [-0.86, 3.33, 17.61], [5.87, 7.68, 17.61], [1.25, 1.21, 17.66], [2.05, 4.12, 17.53], [-2.89, 5.52, 17.57], [-2.04, 8.42, 17.53], [4.15, 1.97, 17.61], [5.0, 4.84, 17.57], [-0.01, 6.27, 17.53], [0.85, 9.13, 17.53], [2.9, 6.96, 17.53], [8.69, 2.13, 18.5], [5.36, 9.35, 18.65], [0.83, 2.95, 18.65], [-3.27, 7.19, 18.5], [2.96, 0.7, 18.65], [3.74, 3.67, 18.5], [-1.24, 5.04, 18.5], [-0.4, 7.94, 18.65], [5.81, 1.44, 18.5], [6.66, 4.33, 18.43], [1.65, 5.78, 18.65], [2.5, 8.64, 18.65], [4.58, 6.51, 18.5], [-4.25, 8.99, 20.37], [-0.08, 2.08, 20.37], [-1.44, 4.42, 20.41], [-2.9, 6.71, 20.42], [-1.46, 8.97, 20.31], [2.67, 1.92, 20.37], [1.29, 4.35, 20.31], [-0.12, 6.71, 20.39], [1.29, 9.0, 20.39], [5.38, 1.93, 20.41], [3.97, 4.24, 20.42], [2.57, 6.64, 20.39], [3.92, 9.04, 20.31], [8.09, 2.05, 20.42], [6.66, 4.33, 20.43], [5.22, 6.63, 20.41], [-3.37, 7.25, 11.59], [-1.26, 5.09, 11.46], [-0.34, 7.91, 11.45], [0.82, 2.92, 11.61], [1.6, 5.85, 11.42], [2.41, 8.59, 11.47], [2.89, 0.7, 11.63], [3.69, 3.61, 11.55], [4.5, 6.5, 11.5], [10.76, 0.03, 11.63], [5.78, 1.41, 11.48], [6.65, 4.4, 11.34], [8.68, 2.13, 11.48], [6.17, 6.03, 12.48], [8.26, 3.87, 12.43], [-1.7, 6.76, 12.53], [-0.45, 1.73, 12.49], [0.38, 4.59, 12.57], [1.22, 7.45, 12.72], [-3.8, 8.91, 12.52], [2.48, 2.38, 12.51], [3.28, 5.27, 12.56], [4.11, 8.18, 12.55], [4.57, 0.23, 12.55], [5.42, 3.1, 12.39], [7.46, 0.99, 12.53], [-2.93, 5.53, 13.8], [-0.87, 3.37, 13.82], [-0.03, 6.25, 13.85], [1.22, 1.22, 13.89], [2.05, 4.1, 13.84], [2.9, 6.97, 13.86], [-2.09, 8.41, 13.86], [4.15, 1.94, 13.83], [4.98, 4.82, 13.8], [5.8, 7.7, 13.85], [0.81, 9.15, 13.85], [7.04, 2.66, 13.78], [9.12, 0.49, 13.84], [6.64, 4.33, 14.98], [8.73, 2.17, 15.02], [-1.24, 5.06, 15.03], [5.39, 9.38, 15.07], [0.82, 2.9, 15.07], [1.65, 5.78, 15.06], [-3.34, 7.22, 15.04], [2.9, 0.73, 15.07], [3.73, 3.62, 15.02], [4.54, 6.52, 15.04], [-0.43, 7.92, 15.06], [5.8, 1.43, 15.03], [2.46, 8.66, 15.06], [8.31, 3.85, 16.2], [-0.42, 1.69, 16.28], [0.4, 4.57, 16.26], [-3.76, 8.91, 16.28], [2.48, 2.4, 16.28], [3.32, 5.28, 16.24], [-1.68, 6.74, 16.24], [4.57, 0.25, 16.26], [5.4, 3.13, 16.2], [6.23, 6.02, 16.21], [1.24, 7.46, 16.27], [7.48, 0.98, 16.24], [4.15, 8.18, 16.26], [-0.1, 0.44, 1.21], [-1.43, 2.78, 1.24], [-2.8, 5.11, 1.25], [-4.16, 7.46, 1.24], [2.6, 0.42, 1.21], [1.27, 2.77, 1.22], [-0.08, 5.11, 1.23], [-1.45, 7.46, 1.21], [5.3, 0.41, 1.22], [3.96, 2.75, 1.24], [2.61, 5.1, 1.21], [1.26, 7.45, 1.22], [8.02, 0.43, 1.21], [6.67, 2.77, 1.26], [5.31, 5.1, 1.25], [3.96, 7.47, 1.23], [3.97, 9.02, 3.35], [8.03, 1.99, 3.36], [6.68, 4.33, 3.37], [5.32, 6.66, 3.36], [-4.14, 9.01, 3.36], [-0.08, 1.99, 3.36], [-1.44, 4.34, 3.37], [-2.79, 6.67, 3.36], [-1.44, 9.0, 3.35], [2.62, 1.98, 3.36], [1.28, 4.33, 3.36], [-0.08, 6.67, 3.35], [1.27, 9.01, 3.36], [5.34, 1.98, 3.36], [3.98, 4.32, 3.38], [2.62, 6.66, 3.35], [8.05, 0.42, 5.51], [6.69, 2.77, 5.52], [5.35, 5.11, 5.53], [3.99, 7.45, 5.51], [-0.07, 0.42, 5.51], [-1.42, 2.76, 5.51], [-2.78, 5.1, 5.52], [-4.12, 7.45, 5.5], [2.64, 0.43, 5.5], [1.28, 2.77, 5.5], [-0.07, 5.1, 5.52], [-1.42, 7.45, 5.5], [5.34, 0.43, 5.52], [3.99, 2.76, 5.51], [2.64, 5.11, 5.51], [1.28, 7.46, 5.54], [4.0, 9.01, 7.62], [8.03, 2.01, 7.64], [6.7, 4.28, 7.69], [5.36, 6.66, 7.65], [-4.11, 9.01, 7.61], [-0.05, 1.98, 7.61], [-1.42, 4.33, 7.67], [-2.76, 6.65, 7.64], [-1.41, 9.01, 7.6], [2.65, 1.99, 7.61], [1.3, 4.34, 7.62], [-0.04, 6.67, 7.63], [1.29, 9.01, 7.67], [5.38, 2.0, 7.65], [4.03, 4.32, 7.66], [2.63, 6.68, 7.64], [8.08, 0.35, 9.71], [5.38, 5.16, 9.8], [4.05, 7.41, 9.69], [-0.04, 0.36, 9.66], [-1.42, 2.69, 9.7], [-2.7, 5.09, 9.79], [-4.01, 7.46, 9.69], [2.68, 0.47, 9.66], [1.24, 2.78, 9.65], [-0.06, 5.1, 9.74], [-1.34, 7.5, 9.65], [5.35, 0.49, 9.72], [3.93, 2.83, 9.72], [2.62, 5.15, 9.68], [1.29, 7.46, 10.0]], "top_of_the_easiest_route_A": [[7.05, 2.64, 17.57], [9.14, 0.45, 17.53], [-0.86, 3.33, 17.61], [5.87, 7.68, 17.61], [1.25, 1.21, 17.66], [2.05, 4.12, 17.53], [-2.89, 5.52, 17.57], [-2.04, 8.42, 17.53], [4.15, 1.97, 17.61], [5.0, 4.84, 17.57], [-0.01, 6.27, 17.53], [0.85, 9.13, 17.53], [2.9, 6.96, 17.53], [8.69, 2.13, 18.5], [5.36, 9.35, 18.65], [0.83, 2.95, 18.65], [-3.27, 7.19, 18.5], [2.96, 0.7, 18.65], [3.74, 3.67, 18.5], [-1.24, 5.04, 18.5], [-0.4, 7.94, 18.65], [5.81, 1.44, 18.5], [6.66, 4.33, 18.43], [1.65, 5.78, 18.65], [2.5, 8.64, 18.65], [4.58, 6.51, 18.5], [-4.25, 8.99, 20.37], [-0.08, 2.08, 20.37], [-1.44, 4.42, 20.41], [-2.9, 6.71, 20.42], [-1.46, 8.97, 20.31], [2.67, 1.92, 20.37], [1.29, 4.35, 20.31], [-0.12, 6.71, 20.39], [1.29, 9.0, 20.39], [5.38, 1.93, 20.41], [3.97, 4.24, 20.42], [2.57, 6.64, 20.39], [3.92, 9.04, 20.31], [8.09, 2.05, 20.42], [6.66, 4.33, 20.43], [5.22, 6.63, 20.41], [-3.41, 7.24, 11.6], [-1.28, 5.09, 11.46], [-0.46, 7.96, 11.52], [0.82, 2.92, 11.61], [1.54, 5.88, 11.31], [2.42, 8.67, 11.5], [2.87, 0.71, 11.64], [3.66, 3.64, 11.49], [4.4, 6.54, 11.34], [10.75, 0.01, 11.61], [5.8, 1.43, 11.52], [6.62, 4.37, 11.31], [8.71, 2.09, 11.48], [6.13, 6.02, 12.46], [8.29, 3.87, 12.46], [-1.74, 6.76, 12.51], [-0.43, 1.72, 12.51], [0.38, 4.61, 12.57], [1.14, 7.48, 12.64], [-3.82, 8.91, 12.52], [2.47, 2.4, 12.5], [3.28, 5.27, 12.52], [4.12, 8.14, 12.52], [4.54, 0.23, 12.55], [5.38, 3.1, 12.47], [7.47, 0.98, 12.59], [-2.96, 5.53, 13.79], [-0.88, 3.38, 13.81], [-0.05, 6.26, 13.83], [1.21, 1.22, 13.88], [2.03, 4.11, 13.83], [2.87, 6.97, 13.8], [-2.12, 8.43, 13.87], [4.13, 1.96, 13.84], [4.95, 4.83, 13.78], [5.78, 7.69, 13.83], [0.79, 9.15, 13.85], [7.03, 2.67, 13.79], [9.12, 0.48, 13.86], [6.62, 4.33, 14.98], [8.71, 2.18, 15.03], [-1.25, 5.06, 15.02], [5.36, 9.38, 15.07], [0.8, 2.9, 15.06], [1.64, 5.8, 15.04], [-3.37, 7.21, 15.04], [2.88, 0.75, 15.07], [3.71, 3.64, 15.02], [4.52, 6.52, 15.03], [-0.44, 7.92, 15.04], [5.78, 1.44, 15.04], [2.45, 8.65, 15.05], [8.3, 3.86, 16.2], [-0.42, 1.7, 16.28], [0.39, 4.58, 16.25], [-3.77, 8.91, 16.28], [2.47, 2.4, 16.28], [3.3, 5.29, 16.24], [-1.69, 6.74, 16.24], [4.56, 0.25, 16.26], [5.38, 3.13, 16.21], [6.22, 6.02, 16.2], [1.23, 7.46, 16.26], [7.48, 0.97, 16.24], [4.14, 8.18, 16.25], [-0.09, 0.43, 1.22], [-1.42, 2.77, 1.24], [-2.8, 5.11, 1.25], [-4.16, 7.46, 1.24], [2.61, 0.41, 1.21], [1.27, 2.76, 1.21], [-0.07, 5.1, 1.22], [-1.44, 7.45, 1.22], [5.31, 0.41, 1.23], [3.97, 2.75, 1.24], [2.62, 5.1, 1.21], [1.27, 7.45, 1.22], [8.03, 0.42, 1.22], [6.68, 2.77, 1.25], [5.32, 5.1, 1.25], [3.96, 7.47, 1.24], [3.98, 9.01, 3.37], [8.05, 1.98, 3.36], [6.69, 4.32, 3.36], [5.33, 6.66, 3.36], [-4.13, 9.0, 3.38], [-0.06, 1.98, 3.37], [-1.42, 4.33, 3.36], [-2.78, 6.66, 3.36], [-1.42, 9.0, 3.36], [2.64, 1.97, 3.36], [1.29, 4.32, 3.35], [-0.07, 6.67, 3.35], [1.29, 9.01, 3.37], [5.35, 1.97, 3.37], [4.0, 4.31, 3.37], [2.64, 6.66, 3.36], [8.06, 0.41, 5.55], [6.71, 2.77, 5.5], [5.37, 5.12, 5.52], [4.02, 7.44, 5.55], [-0.06, 0.4, 5.53], [-1.4, 2.76, 5.5], [-2.75, 5.1, 5.51], [-4.1, 7.44, 5.51], [2.66, 0.42, 5.51], [1.3, 2.75, 5.5], [-0.04, 5.11, 5.52], [-1.38, 7.44, 5.52], [5.38, 0.41, 5.53], [4.01, 2.75, 5.51], [2.66, 5.08, 5.48], [1.31, 7.44, 5.55], [3.98, 8.96, 7.71], [8.07, 2.02, 7.65], [6.73, 4.34, 7.67], [5.37, 6.69, 7.68], [-4.08, 8.99, 7.62], [-0.04, 1.97, 7.6], [-1.38, 4.33, 7.64], [-2.71, 6.63, 7.62], [-1.38, 9.0, 7.62], [2.68, 1.97, 7.6], [1.31, 4.3, 7.62], [0.02, 6.67, 7.67], [1.36, 8.95, 7.75], [5.41, 1.96, 7.64], [4.07, 4.31, 7.64], [2.69, 6.63, 7.63], [8.08, 0.58, 9.85], [6.64, 2.82, 9.76], [5.34, 5.28, 9.84], [-0.01, 0.35, 9.67], [-1.36, 2.73, 9.68], [-2.62, 5.11, 9.78], [-3.9, 7.45, 9.67], [2.69, 0.46, 9.66], [1.24, 2.71, 9.65], [0.0, 5.12, 9.79], [-1.3, 7.51, 9.7], [5.37, 0.48, 9.74], [4.03, 2.74, 9.68], [2.7, 4.91, 9.66], [2.38, 7.3, 10.06]]}, "run_times": ["search for forms and paths on the learned potential PET-MAD, 16 runs (95 to 187 atoms): 2 to 2,807 s each on 8 vCPUs (AMD EPYC, Intel Xeon).", "search for forms and paths on the learned potential PET-MAD, 2 runs (186 to 188 atoms): 9,026 to 13,232 s each on 16 vCPUs (AMD EPYC).", "force constants on the learned potential PET-MAD, from which DFT's optimiser starts, 8 runs (186 to 187 atoms): 68 to 289 s each on 8 vCPUs (AMD EPYC, Intel Xeon).", "r²SCAN relaxations of forms, paths and saddles in the DFT code, 10 runs (186 to 187 atoms): 25 to 174 s each on one H100.", "r²SCAN single point, with a search for lower electronic states, in the DFT code, 6 runs (186 to 187 atoms): 51 to 64 s each on one H100.", "PBEsol stresses of the perfect crystal, for its lattice, in the DFT code (2 atoms): 13 s on 16 vCPUs (AMD EPYC).", "PBEsol single point, with a search for lower electronic states, in the DFT code, 4 runs (186 to 187 atoms): 30 to 39 s each on one H100.", "RPBE stresses of the perfect crystal, for its lattice, in the DFT code (2 atoms): 13 s on 16 vCPUs (AMD EPYC).", "RPBE single point, with a search for lower electronic states, in the DFT code, 4 runs (186 to 187 atoms): 33 to 41 s each on one H100.", "r²SCAN single point, with a search for lower electronic states, in the DFT code (187 atoms): 47 s on one H200.", "PBEsol single point, with a search for lower electronic states, in the DFT code (187 atoms): 29 s on one H200.", "RPBE single point, with a search for lower electronic states, in the DFT code (187 atoms): 29 s on one H200.", "r²SCAN relaxations of forms, paths and saddles in the DFT code, 19 runs (95 to 96 atoms): 252 to 1,654 s each on 8 vCPUs (AMD EPYC, Intel Xeon).", "r²SCAN single point, with a search for lower electronic states, in the DFT code, 10 runs (95 to 96 atoms): 584 to 4,119 s each on 8 vCPUs (AMD EPYC, Intel Xeon).", "PBEsol single point, with a search for lower electronic states, in the DFT code, 5 runs (95 to 96 atoms): 355 to 1,427 s each on 8 vCPUs (AMD EPYC, Intel Xeon).", "RPBE single point, with a search for lower electronic states, in the DFT code, 5 runs (95 to 96 atoms): 338 to 463 s each on 8 vCPUs (AMD EPYC)."]}